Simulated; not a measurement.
{"series": "Wet etching by F⁻, with 3 further water molecules: Si–Cl, with OH or OSiH₃ on the centre", "what_changes": "the number of OSiH₃ groups on the centre", "about": "These values are gathered from the members' own records, and the series may have further members that aren't given here. A pair of members is compared in the methods that have both. The methods disagree on it if two put it in opposite orders, each by more than any stated margin, and it's otherwise too close to tell if one is within that margin. Signs are counted likewise. A percentage is null where the mean size is within the margin. Agreement between methods doesn't show that they're right.", "quantities": [{"quantity": "the free-energy barrier at 25 °C, in kJ/mol, as the largest rise from the separate reactants, their complex or an intermediate", "methods_and_checks": ["Each cluster is a free molecule, whose name gives the bond that breaks after a dash, or as atoms 1 and 2 of its SMILES, and one step's rate isn't a film's etch rate. The functionals' values are def2-TZVPD single points by PySCF 2.15.1, in SMD water unless another continuum is named, on B3LYP-D4's structures, which a learned potential proposed, and with B3LYP-D4's vibrations. Any CCSD(T) is Psi4 1.11's DLPNO, with MP2's correction to the basis limit and ωB97M-V's solvation. The separate reactants are the cluster alone, and the etchant with its waters, each at 1 mol/L but for water, which is pure. Every method's barrier is along the path whose top is the lowest found by ωB97M-V, though it may start from a minimum beside that path, and every method's highest free energy is on that same path, which needn't be the lowest by the other methods. These calculations missed their check against measurements. ωB97M-V's barriers are 13 kJ/mol (17%) off on average for molecules in water, and order 49 of 53 clearly different pairs rightly, but its differences are about as far off as the measured ones are large. Against films' etch rates it's 27 kJ/mol (30%) off for Si, Ge and their compounds, and 44 (54%) too low for metals' oxides. It orders only 24 of 35 clear pairs of films rightly, and wrongly makes nitride faster than silica in dilute HF, and Ge slower than Si in H₂O₂."], "members": [{"member": "Si(OH)₃–Cl", "note": "Associative.", "ωB97M-V": 24.1, "PBE0-D3(BJ)": 30.2, "r²SCAN-D4": 24.4, "LC-ωPBE-D3(BJ)": 34.6, "CCSD(T)": 29.4, "ωB97M-V in C-PCM": 22.3}, {"member": "Si(OSiH₃)(OH)₂–Cl", "note": "Associative.", "ωB97M-V": 23.5, "PBE0-D3(BJ)": 30.6, "r²SCAN-D4": 23.2, "LC-ωPBE-D3(BJ)": 35.1, "CCSD(T)": 31.1, "ωB97M-V in C-PCM": 17.0}, {"member": "Si(OSiH₃)₂(OH)–Cl", "note": "Associative.", "ωB97M-V": 23.0, "PBE0-D3(BJ)": 33.8, "r²SCAN-D4": 21.9, "LC-ωPBE-D3(BJ)": 36.1, "CCSD(T)": 32.2, "ωB97M-V in C-PCM": 19.3}, {"member": "Si(OSiH₃)₃–Cl", "note": "Associative.", "ωB97M-V": 35.9, "PBE0-D3(BJ)": 47.8, "r²SCAN-D4": 35.7, "LC-ωPBE-D3(BJ)": 48.2, "ωB97M-V in C-PCM": 34.5}], "agreement": {"margin": 4.0, "all methods": {"on_each_member's_sign": {"agree": 4, "disagree": 0}, "on_each_pair's_order": {"agree": 3, "disagree": 0, "too_close_to_tell": 3}}, "PBE0-D3(BJ) against ωB97M-V": {"on_each_member's_sign": {"agree": 4, "disagree": 0}, "on_each_pair's_order": {"agree": 3, "disagree": 0, "too_close_to_tell": 3}, "mean_difference": 8.97, "mean_absolute_difference_as_percent_of_the_mean_size": 33.7, "mean_absolute_difference_in_changes_between_members_as_percent_of_their_mean_size": 53.7}, "r²SCAN-D4 against ωB97M-V": {"on_each_member's_sign": {"agree": 4, "disagree": 0}, "on_each_pair's_order": {"agree": 3, "disagree": 0, "too_close_to_tell": 3}, "mean_difference": -0.325, "mean_absolute_difference_as_percent_of_the_mean_size": 1.8, "mean_absolute_difference_in_changes_between_members_as_percent_of_their_mean_size": 10.9}, "LC-ωPBE-D3(BJ) against ωB97M-V": {"on_each_member's_sign": {"agree": 4, "disagree": 0}, "on_each_pair's_order": {"agree": 3, "disagree": 0, "too_close_to_tell": 3}, "mean_difference": 11.9, "mean_absolute_difference_as_percent_of_the_mean_size": 44.6, "mean_absolute_difference_in_changes_between_members_as_percent_of_their_mean_size": 21.6}, "ωB97M-V in C-PCM against ωB97M-V": {"on_each_member's_sign": {"agree": 4, "disagree": 0}, "on_each_pair's_order": {"agree": 3, "disagree": 0, "too_close_to_tell": 3}, "mean_difference": -3.35, "mean_absolute_difference_as_percent_of_the_mean_size": 12.6, "mean_absolute_difference_in_changes_between_members_as_percent_of_their_mean_size": 43.8}, "CCSD(T) against ωB97M-V": {"on_each_member's_sign": {"agree": 3, "disagree": 0}, "on_each_pair's_order": {"agree": 0, "disagree": 0, "too_close_to_tell": 3}, "mean_difference": 7.37, "mean_absolute_difference_as_percent_of_the_mean_size": 31.3, "mean_absolute_difference_in_changes_between_members_as_percent_of_their_mean_size": null}}}, {"quantity": "the path's highest free energy above the separate reactants at 25 °C, in kJ/mol", "methods_and_checks": ["Each cluster is a free molecule, whose name gives the bond that breaks after a dash, or as atoms 1 and 2 of its SMILES, and one step's rate isn't a film's etch rate. The functionals' values are def2-TZVPD single points by PySCF 2.15.1, in SMD water unless another continuum is named, on B3LYP-D4's structures, which a learned potential proposed, and with B3LYP-D4's vibrations. Any CCSD(T) is Psi4 1.11's DLPNO, with MP2's correction to the basis limit and ωB97M-V's solvation. The separate reactants are the cluster alone, and the etchant with its waters, each at 1 mol/L but for water, which is pure. Every method's barrier is along the path whose top is the lowest found by ωB97M-V, though it may start from a minimum beside that path, and every method's highest free energy is on that same path, which needn't be the lowest by the other methods. These calculations missed their check against measurements. ωB97M-V's barriers are 13 kJ/mol (17%) off on average for molecules in water, and order 49 of 53 clearly different pairs rightly, but its differences are about as far off as the measured ones are large. Against films' etch rates it's 27 kJ/mol (30%) off for Si, Ge and their compounds, and 44 (54%) too low for metals' oxides. It orders only 24 of 35 clear pairs of films rightly, and wrongly makes nitride faster than silica in dilute HF, and Ge slower than Si in H₂O₂."], "members": [{"member": "Si(OH)₃–Cl", "ωB97M-V": 24.1, "PBE0-D3(BJ)": 30.2, "r²SCAN-D4": 20.3, "LC-ωPBE-D3(BJ)": 34.6, "CCSD(T)": 29.4, "ωB97M-V in C-PCM": 18.5}, {"member": "Si(OSiH₃)(OH)₂–Cl", "ωB97M-V": 23.5, "PBE0-D3(BJ)": 30.6, "r²SCAN-D4": 19.7, "LC-ωPBE-D3(BJ)": 35.1, "CCSD(T)": 31.1, "ωB97M-V in C-PCM": 16.3}, {"member": "Si(OSiH₃)₂(OH)–Cl", "ωB97M-V": 23.0, "PBE0-D3(BJ)": 33.8, "r²SCAN-D4": 21.9, "LC-ωPBE-D3(BJ)": 36.1, "CCSD(T)": 32.2, "ωB97M-V in C-PCM": 19.3}, {"member": "Si(OSiH₃)₃–Cl", "ωB97M-V": 35.9, "PBE0-D3(BJ)": 47.8, "r²SCAN-D4": 35.7, "LC-ωPBE-D3(BJ)": 48.2, "ωB97M-V in C-PCM": 34.5}], "agreement": {"margin": 4.0, "all methods": {"on_each_member's_sign": {"agree": 4, "disagree": 0}, "on_each_pair's_order": {"agree": 3, "disagree": 0, "too_close_to_tell": 3}}, "PBE0-D3(BJ) against ωB97M-V": {"on_each_member's_sign": {"agree": 4, "disagree": 0}, "on_each_pair's_order": {"agree": 3, "disagree": 0, "too_close_to_tell": 3}, "mean_difference": 8.97, "mean_absolute_difference_as_percent_of_the_mean_size": 33.7, "mean_absolute_difference_in_changes_between_members_as_percent_of_their_mean_size": 53.7}, "r²SCAN-D4 against ωB97M-V": {"on_each_member's_sign": {"agree": 4, "disagree": 0}, "on_each_pair's_order": {"agree": 3, "disagree": 0, "too_close_to_tell": 3}, "mean_difference": -2.22, "mean_absolute_difference_as_percent_of_the_mean_size": 8.4, "mean_absolute_difference_in_changes_between_members_as_percent_of_their_mean_size": 34.4}, "LC-ωPBE-D3(BJ) against ωB97M-V": {"on_each_member's_sign": {"agree": 4, "disagree": 0}, "on_each_pair's_order": {"agree": 3, "disagree": 0, "too_close_to_tell": 3}, "mean_difference": 11.9, "mean_absolute_difference_as_percent_of_the_mean_size": 44.6, "mean_absolute_difference_in_changes_between_members_as_percent_of_their_mean_size": 21.6}, "ωB97M-V in C-PCM against ωB97M-V": {"on_each_member's_sign": {"agree": 4, "disagree": 0}, "on_each_pair's_order": {"agree": 3, "disagree": 0, "too_close_to_tell": 3}, "mean_difference": -4.47, "mean_absolute_difference_as_percent_of_the_mean_size": 16.8, "mean_absolute_difference_in_changes_between_members_as_percent_of_their_mean_size": 49.1}, "CCSD(T) against ωB97M-V": {"on_each_member's_sign": {"agree": 3, "disagree": 0}, "on_each_pair's_order": {"agree": 0, "disagree": 0, "too_close_to_tell": 3}, "mean_difference": 7.37, "mean_absolute_difference_as_percent_of_the_mean_size": 31.3, "mean_absolute_difference_in_changes_between_members_as_percent_of_their_mean_size": null}}}]}